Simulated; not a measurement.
{"material": "P6₃/mmc ZrNi₃(10-11) on F-43m BAs(110)", "family": "metals on semiconductors and insulators", "design": {"substrate": "BAs", "film": "ZrNi3", "fit": 1}, "method": "One abrupt interface between two stoichiometric slabs in vacuum, at 0 K, with the film strained to the substrate. Indices are on the axes of each space group's standard setting. Each crystal was relaxed beforehand in r²SCAN+rVV10 in VASP. The learned potential PET-MAD ranked its faces and endings, and with D3 chose the arrangement, and but for magnetic metals and some other magnets set the film's thinning and inner displacements and each slab's far face, which DFT holds as they are. r²SCAN+rVV10 in our DFT code (PAW, 480 eV, dipole correction) relaxed up to 6 Å on each side of the interface, and the same atoms of each slab alone, for up to three pairs of endings. The values are those of the pair with the highest work of separation less the cost of its two cuts, which is the potential's less what the bare slabs gain in DFT. Band edges are those of the unstrained bulk crystals in HSE06, plus any spin–orbit shift from r²SCAN in VASP, lined up by the atoms' potentials in each slab's middle, and followed to the interface along any field there.", "check_against_measurements": {"summary": "The barriers were compared with published measurements on 249 pairs, whatever face was measured and with a pair's two barriers related by its measured gap, and were 0.45 eV off for electrons and 0.53 for holes (root mean square), with the largest misses on wide gaps. Their differences between two substrates under one metal beat predicting none, though for electrons only narrowly without the gaps of over 5 eV, but those between two metals on one substrate didn't: they were 0.44 eV off against 0.38, though 70% of those measured at 0.2 eV or more had the right sign. The works were compared with those of 62 pairs, mostly from liquid drops on ceramics or glass and then raised by 28% (the median by which the solid metals' calculated surface energies exceed their liquids' measured surface tensions), and were 0.76 J/m² too high on average, most of all on nitrides, SiC and diamond, and their differences were worse than predicting none (1.04 against 0.54 J/m²). The dipole is unchecked. Where two metals' barriers were calculated to differ by 0.65 eV or more, the measured difference was typically a third of that, so a ranking of metals is the calculation's, and may not hold in real contacts. The 25 electron barriers that were calculated at 0.6 eV or less, with 1.5 eV or more for holes, were 0.5 eV too low on average. About a fifth of the library was added after this comparison: most of its magnets, ordered alloys and semimetals, every crystal of over 24 atoms, and those with Pr, Nd or a noble gas. Eleven electron barriers with those metals, seven of them Cr's, were then 0.77 eV off, or 0.43 without Cr on BN, which was 2.2 eV too low. Three more were stopped unfinished.", "properties": {"electron barrier": {"bar": "missed, with an error in a change of substrate of 0.63 eV, against a bar of 0.40 and 1.31 for predicting no change", "least_change_taken_as_resolved": "0.65 eV"}, "hole barrier": {"bar": "missed, with an error in a change of substrate of 0.80 eV, against a bar of 0.40 and 1.71 for predicting no change", "least_change_taken_as_resolved": "0.8 eV"}}, "failed": {"a barrier's change between two metals on one substrate": "an error of 0.44 eV, against a bar of 0.40 and 0.38 for predicting no change", "work of separation": "an error in a change of 1.04 J/m², against a bar of 0.45 and 0.54 for predicting no change"}}, "known_limit": "Against measurements of liquid metals on crystals with a gap, this method's works of separation did worse than predicting no change. They are those of ideal, clean faces, and can be many times the measured ones, above all on diamond, SiC and nitrides. Our DFT code often warns that a k-mesh, which is shifted off Γ, lacks the crystal's symmetry. For 107 bulk crystals with that warning, the HSE06 gaps were within 0.1 eV of VASP's. Its effect on the slabs is untested.", "warnings": ["Nothing tests how far the two crystals would react in time, or whether this interface could be grown. Other faces, endings or oxygen contents can give very different values."], "caution": "Some of these results are doubtful; see the notes after them.", "substrate": {"formula": "BAs", "space_group": "F-43m", "lattice_lengths_A": [4.78, 4.78, 4.78], "face": "(110)", "cells_in_the_ending": 1, "outer_planes_before_relaxing": "BAs, BAs at 1.7 Å", "on_the_relaxed_bare_face": "each element's outermost atom lies at a depth of 0.0 Å for As and 0.5 Å for B", "hse06_gap_eV": 1.75, "r2scan_rvv10_gap_without_spin_orbit_coupling_eV": 1.34, "spin_orbit_coupling_included": true, "bare_ionisation_energy_eV": 5.45, "bare_electron_affinity_eV": 3.69}, "film": {"formula": "ZrNi3", "space_group": "P6_3/mmc", "lattice_lengths_A": [5.248, 5.248, 4.263], "face": "(10-11)", "cells_in_the_ending": 1, "outer_planes_before_relaxing": "Ni₂, Ni₂ at 0.6 Å, ZrNi at 1.6 Å, ZrNi at 2.1 Å", "on_the_relaxed_bare_face": "each element's outermost atom lies at a depth of 0.0 Å for Ni and 1.4 Å for Zr", "note": "The lattice lengths are the unstrained crystal's, and the bare levels the strained film's.", "bare_work_function_eV": 4.68}, "fit": "2 cells of ZrNi₃(10-11) on 4 of BAs(110), with [11-2-3] along [1-10], in 64.6 Å² and 176 atoms; the film is strained by +3.1% and −4.2% in the plane and +0.5% along its normal", "values": {"electron_barrier_eV": 1.28, "hole_barrier_eV": 0.47, "work_of_separation_J_per_m2": 3.57, "shortest_distance_across_A": 1.89, "interface_dipole_eV": -0.29}, "standard_errors": {}, "definitions": {"electron_barrier_eV": "The substrate's conduction edge less the Fermi level.", "hole_barrier_eV": "The Fermi level less the substrate's valence edge.", "work_of_separation_J_per_m2": "The energy to part the interface into two relaxed slabs, with the film still strained.", "shortest_distance_across_A": "The shortest distance between an atom of the substrate and one of the film.", "interface_dipole_eV": "How far joining raises the film's levels against the substrate's, from where a common vacuum level puts them."}, "search": ["the learned potential PET-MAD, with D3's dispersion, relaxed 48 placings of 3 pairs of endings, and has a work of separation of 3.65 J/m² for this one", "BAs ends, before relaxing and in one cell of its face, in BAs, BAs at 1.7 Å", "ZrNi₃ ends, before relaxing and in one cell of its face, in Ni₂, Ni₂ at 0.6 Å, ZrNi at 1.6 Å, ZrNi at 2.1 Å"], "other_endings": ["in the same DFT with ZrNi₃ ending in Ni₂, ZrNi at 1.0 Å, ZrNi at 1.5 Å, Ni₂ at 2.5 Å, which ranks 0.58 J/m² behind: electron barrier 1.34 eV, hole barrier 0.42 eV, dipole −0.61 eV and work of separation 2.86 J/m², with a bare work function of 4.42 eV for ZrNi₃ and Ni–B nearest across (its joined cell's furthest atom, of As, moved 0.54 Å; less sure, for states deep in a bare slab's gap)", "in the same DFT with ZrNi₃ ending in ZrNi, ZrNi at 0.5 Å, Ni₂ at 1.5 Å, Ni₂ at 2.1 Å, which ranks 0.93 J/m² behind: electron barrier 1.24 eV, hole barrier 0.52 eV, dipole −1.08 eV and work of separation 2.65 J/m², with a bare work function of 3.85 eV for ZrNi₃ and Ni–B nearest across (its joined cell's furthest atom, of Ni, moved 1.25 Å; less sure, for states deep in a bare slab's gap and a rearranged joined cell)"], "bonding": "shortest distance across 1.89 Å (Ni–B, the film's atom first); contacts within 1.17 times their covalent radii and 0.7 Å of both atoms' shortest: Ni–B 15.5 per nm² at 1.89–2.13 Å, Ni–As 18.6 per nm² at 2.26–2.50 Å, Zr–B 3.1 per nm² at 2.70 Å, Zr–As 3.1 per nm² at 2.87–2.95 Å", "structure": {"cell_A": [[-6.761, 0.0, 0.0], [-3.38, -9.561, 0.0], [0.0, 0.0, 48.0]], "symbols": "B As B As B As B As B As B As B As B As B As B As B As B As B As B As B As B As B As B As B As B As B As B As B As B As B As B As B As B As B As B As B As B As B As B As B As B As B As B As B As B As B As B As B As B As B As B As B As B As B As B As B As B As B As B As B As B As Zr Ni Ni Zr Ni Ni Ni Ni Zr Ni Ni Zr Ni Ni Ni Ni Zr Ni Ni Zr Ni Ni Ni Ni Zr Ni Ni Zr Ni Ni Ni Ni Zr Ni Ni Zr Ni Ni Ni Ni Zr Ni Ni Zr Ni Ni Ni Ni Zr Ni Ni Zr Ni Ni Ni Ni Zr Ni Ni Zr Ni Ni Ni Ni", "substrate_atoms": 112, "positions_from_the_learned_potential_A": [[-5.07, -2.66, 7.2], [-6.76, -3.66, 6.67], [-6.76, -0.0, 8.5], [-5.07, -1.17, 8.51], [-5.07, -2.4, 10.21], [-6.76, -3.59, 10.2], [-6.76, -4.78, 11.89], [-5.07, -1.2, 11.89], [-5.07, -2.39, 13.58], [-6.76, -3.59, 13.58], [-6.76, -4.78, 15.27], [-5.07, -1.2, 15.27], [-5.07, -2.39, 16.96], [-6.76, -3.59, 16.96], [-6.76, -0.0, 18.65], [-5.07, -1.2, 18.65], [-5.07, -2.39, 20.34], [-6.76, -3.59, 20.34], [-6.76, -4.78, 22.03], [-5.07, -1.2, 22.03], [-5.07, -2.39, 23.72], [-6.76, -3.59, 23.72], [-6.75, -4.81, 25.34], [-5.07, -1.18, 25.42], [-4.99, -2.46, 27.02], [-6.71, -3.63, 27.01], [-6.77, -4.8, 28.72], [-4.7, -1.45, 28.83], [-1.69, -2.66, 7.2], [-3.38, -3.66, 6.67], [-3.38, -0.0, 8.5], [-1.69, -1.17, 8.51], [-1.69, -2.4, 10.21], [-3.38, -3.59, 10.2], [-3.38, -4.78, 11.89], [-1.69, -1.2, 11.89], [-1.69, -2.39, 13.58], [-3.38, -3.59, 13.58], [-3.38, -4.78, 15.27], [-1.69, -1.2, 15.27], [-1.69, -2.39, 16.96], [-3.38, -3.59, 16.96], [-3.38, -0.0, 18.65], [-1.69, -1.2, 18.65], [-1.69, -2.39, 20.34], [-3.38, -3.59, 20.34], [-3.38, -4.78, 22.03], [-1.69, -1.2, 22.03], [-1.69, -2.39, 23.72], [-3.38, -3.59, 23.72], [-3.38, -4.82, 25.35], [-1.69, -1.19, 25.43], [-1.66, -2.47, 27.01], [-3.33, -3.66, 27.01], [-3.28, -4.78, 28.71], [-1.54, -1.92, 29.0], [-5.07, -7.44, 7.2], [-6.76, -8.44, 6.67], [-6.76, -4.79, 8.5], [-5.07, -5.95, 8.51], [-5.07, -7.18, 10.21], [-6.76, -8.37, 10.2], [-3.38, 0.0, 11.89], [-5.07, -5.98, 11.89], [-5.07, -7.17, 13.58], [-6.76, -8.37, 13.58], [-3.38, 0.0, 15.27], [-5.07, -5.98, 15.27], [-5.07, -7.17, 16.96], [-6.76, -8.37, 16.96], [-6.76, -4.78, 18.65], [-5.07, -5.98, 18.65], [-5.07, -7.17, 20.34], [-6.76, -8.37, 20.34], [-3.38, 0.0, 22.03], [-5.07, -5.98, 22.03], [-5.07, -7.17, 23.72], [-6.76, -8.37, 23.72], [-6.76, -9.56, 25.46], [-5.08, -5.98, 25.36], [-5.11, -7.13, 27.03], [-6.79, -8.34, 27.16], [-7.09, -9.13, 29.11], [-5.04, -5.94, 28.77], [-8.45, -7.44, 7.2], [-3.38, -8.44, 6.67], [-3.38, -4.79, 8.5], [-8.45, -5.95, 8.51], [-8.45, -7.18, 10.21], [-3.38, -8.37, 10.2], [0.0, 0.0, 11.89], [-8.45, -5.98, 11.89], [-8.45, -7.17, 13.58], [-3.38, -8.37, 13.58], [0.0, 0.0, 15.27], [-8.45, -5.98, 15.27], [-8.45, -7.17, 16.96], [-3.38, -8.37, 16.96], [-3.38, -4.78, 18.65], [-8.45, -5.98, 18.65], [-8.45, -7.17, 20.34], [-3.38, -8.37, 20.34], [0.0, 0.0, 22.03], [-8.45, -5.98, 22.03], [-8.45, -7.17, 23.72], [-3.38, -8.37, 23.72], [-0.02, -0.01, 25.46], [-8.45, -5.97, 25.36], [-8.48, -7.18, 26.99], [-3.46, -8.32, 27.17], [-3.91, -8.59, 29.24], [-8.44, -6.15, 28.78], [-5.82, -8.18, 41.33], [-3.48, -0.93, 41.14], [-3.45, -9.13, 40.72], [-2.71, -6.7, 40.89], [-7.08, -6.28, 39.9], [-7.93, -8.72, 39.93], [-2.16, -0.15, 39.27], [-2.97, -2.44, 39.25], [-9.89, -9.26, 38.23], [-9.16, -6.82, 38.24], [-4.04, -0.72, 37.82], [-6.68, -7.84, 37.73], [-2.57, -2.6, 36.74], [-1.77, -0.34, 36.76], [-7.87, -6.06, 36.16], [-8.68, -8.32, 36.14], [-3.77, -0.81, 35.16], [-6.38, -7.94, 35.05], [-2.97, -6.62, 34.67], [-3.91, -8.96, 34.59], [-8.24, -8.48, 33.6], [-7.44, -6.23, 33.59], [-3.36, -2.37, 33.09], [-5.86, -9.49, 32.99], [-2.62, -6.67, 31.95], [-3.64, -9.02, 31.94], [-6.85, -7.79, 31.54], [-4.54, -0.51, 31.55], [-5.5, -9.53, 30.26], [-3.28, -2.48, 30.42], [-8.82, -8.17, 29.9], [-1.61, -4.15, 29.87], [-4.13, -3.4, 41.33], [-5.17, -5.72, 41.14], [-1.76, -4.35, 40.72], [-1.02, -1.92, 40.89], [-5.39, -1.5, 39.9], [-6.24, -3.94, 39.93], [-3.85, -4.93, 39.27], [-4.66, -7.22, 39.25], [-8.2, -4.47, 38.23], [-7.47, -2.04, 38.24], [-5.73, -5.5, 37.82], [-4.99, -3.06, 37.73], [-4.26, -7.38, 36.74], [-3.46, -5.12, 36.76], [-6.18, -1.28, 36.16], [-6.98, -3.54, 36.14], [-5.46, -5.59, 35.16], [-4.73, -3.16, 35.07], [-1.29, -1.83, 34.67], [-2.25, -4.19, 34.69], [-6.62, -3.74, 33.63], [-5.8, -1.45, 33.66], [-5.06, -7.16, 33.0], [-4.26, -4.72, 33.07], [-0.99, -1.99, 31.92], [-2.02, -4.26, 32.19], [-5.22, -2.98, 31.83], [-6.38, -5.28, 31.36], [-3.95, -4.72, 30.61], [-4.67, -7.32, 30.52], [-6.2, -3.11, 29.7], [-6.58, -0.7, 29.85]], "relaxed_positions_A": [[-5.07, -2.66, 7.2], [-6.76, -3.66, 6.67], [-6.76, -0.0, 8.5], [-5.07, -1.17, 8.51], [-5.07, -2.4, 10.21], [-6.76, -3.59, 10.2], [-6.76, -4.78, 11.89], [-5.07, -1.2, 11.89], [-5.07, -2.39, 13.58], [-6.76, -3.59, 13.58], [-6.76, -4.78, 15.27], [-5.07, -1.2, 15.27], [-5.07, -2.39, 16.96], [-6.76, -3.59, 16.96], [-6.76, 0.0, 18.65], [-5.07, -1.2, 18.65], [-5.07, -2.39, 20.34], [-6.76, -3.59, 20.34], [-6.76, -4.78, 22.03], [-5.07, -1.2, 22.03], [-5.07, -2.39, 23.72], [-6.76, -3.59, 23.72], [-6.75, -4.8, 25.35], [-5.06, -1.18, 25.42], [-4.99, -2.44, 27.04], [-6.71, -3.64, 27.04], [-6.78, -4.79, 28.76], [-4.69, -1.44, 28.86], [-1.69, -2.66, 7.2], [-3.38, -3.66, 6.67], [-3.38, -0.0, 8.5], [-1.69, -1.17, 8.51], [-1.69, -2.4, 10.21], [-3.38, -3.59, 10.2], [-3.38, -4.78, 11.89], [-1.69, -1.2, 11.89], [-1.69, -2.39, 13.58], [-3.38, -3.59, 13.58], [-3.38, -4.78, 15.27], [-1.69, -1.2, 15.27], [-1.69, -2.39, 16.96], [-3.38, -3.59, 16.96], [-3.38, 0.0, 18.65], [-1.69, -1.2, 18.65], [-1.69, -2.39, 20.34], [-3.38, -3.59, 20.34], [-3.38, -4.78, 22.03], [-1.69, -1.2, 22.03], [-1.69, -2.39, 23.72], [-3.38, -3.59, 23.72], [-3.38, -4.81, 25.36], [-1.69, -1.19, 25.44], [-1.66, -2.46, 27.04], [-3.34, -3.65, 27.02], [-3.27, -4.75, 28.74], [-1.54, -1.92, 29.04], [-5.07, -7.44, 7.2], [-6.76, -8.44, 6.67], [-6.76, -4.79, 8.5], [-5.07, -5.95, 8.51], [-5.07, -7.18, 10.21], [-6.76, -8.37, 10.2], [-3.38, 0.0, 11.89], [-5.07, -5.98, 11.89], [-5.07, -7.17, 13.58], [-6.76, -8.37, 13.58], [-3.38, 0.0, 15.27], [-5.07, -5.98, 15.27], [-5.07, -7.17, 16.96], [-6.76, -8.37, 16.96], [-6.76, -4.78, 18.65], [-5.07, -5.98, 18.65], [-5.07, -7.17, 20.34], [-6.76, -8.37, 20.34], [-3.38, 0.0, 22.03], [-5.07, -5.98, 22.03], [-5.07, -7.17, 23.72], [-6.76, -8.37, 23.72], [-6.76, -9.55, 25.46], [-5.08, -5.98, 25.38], [-5.1, -7.12, 27.07], [-6.79, -8.34, 27.19], [-7.13, -9.08, 29.19], [-5.05, -5.93, 28.82], [-8.45, -7.44, 7.2], [-3.38, -8.44, 6.67], [-3.38, -4.79, 8.5], [-8.45, -5.95, 8.51], [-8.45, -7.18, 10.21], [-3.38, -8.37, 10.2], [0.0, 0.0, 11.89], [-8.45, -5.98, 11.89], [-8.45, -7.17, 13.58], [-3.38, -8.37, 13.58], [0.0, 0.0, 15.27], [-8.45, -5.98, 15.27], [-8.45, -7.17, 16.96], [-3.38, -8.37, 16.96], [-3.38, -4.78, 18.65], [-8.45, -5.98, 18.65], [-8.45, -7.17, 20.34], [-3.38, -8.37, 20.34], [0.0, 0.0, 22.03], [-8.45, -5.98, 22.03], [-8.45, -7.17, 23.72], [-3.38, -8.37, 23.72], [-0.01, -0.0, 25.45], [-8.45, -5.97, 25.37], [-8.47, -7.17, 27.01], [-3.44, -8.31, 27.15], [-3.93, -8.58, 29.26], [-8.48, -6.12, 28.79], [-5.83, -8.17, 41.36], [-3.49, -0.93, 41.17], [-3.45, -9.12, 40.75], [-2.71, -6.69, 40.92], [-7.09, -6.28, 39.93], [-7.93, -8.72, 39.96], [-2.17, -0.15, 39.3], [-2.98, -2.43, 39.28], [-9.9, -9.25, 38.26], [-9.16, -6.82, 38.27], [-4.05, -0.71, 37.85], [-6.69, -7.84, 37.76], [-2.58, -2.59, 36.77], [-1.78, -0.34, 36.79], [-7.87, -6.06, 36.19], [-8.68, -8.32, 36.17], [-3.78, -0.8, 35.19], [-6.4, -7.94, 35.09], [-2.98, -6.62, 34.7], [-3.92, -8.96, 34.62], [-8.25, -8.49, 33.62], [-7.44, -6.24, 33.62], [-3.36, -2.37, 33.12], [-5.87, -9.49, 33.0], [-2.64, -6.68, 32.01], [-3.64, -9.04, 31.99], [-6.85, -7.81, 31.52], [-4.56, -0.52, 31.57], [-5.5, -9.52, 30.29], [-3.31, -2.53, 30.43], [-8.86, -8.12, 29.93], [-1.59, -4.12, 29.89], [-4.14, -3.39, 41.36], [-5.18, -5.71, 41.17], [-1.76, -4.34, 40.75], [-1.02, -1.91, 40.92], [-5.4, -1.5, 39.93], [-6.24, -3.94, 39.96], [-3.86, -4.93, 39.3], [-4.67, -7.21, 39.28], [-8.21, -4.47, 38.26], [-7.47, -2.04, 38.27], [-5.74, -5.49, 37.85], [-5.0, -3.06, 37.76], [-4.27, -7.37, 36.77], [-3.47, -5.12, 36.79], [-6.18, -1.28, 36.19], [-6.99, -3.54, 36.17], [-5.47, -5.58, 35.19], [-4.74, -3.15, 35.1], [-1.31, -1.83, 34.69], [-2.26, -4.19, 34.72], [-6.64, -3.75, 33.66], [-5.81, -1.44, 33.68], [-5.09, -7.17, 33.03], [-4.26, -4.72, 33.12], [-0.98, -2.0, 31.94], [-2.03, -4.26, 32.22], [-5.22, -2.99, 31.86], [-6.38, -5.26, 31.39], [-3.94, -4.76, 30.67], [-4.65, -7.32, 30.56], [-6.19, -3.05, 29.73], [-6.59, -0.66, 29.85]], "largest_force_eV_per_A": 0.02}, "notes_on_the_results": {"warnings": ["Alone, the slab of BAs has states deep in its gap, as a face that isn't fully reconstructed does. Its bare levels, the dipole and the work may therefore be far from a real surface's, and so may the line-up where the crystals hardly bond.", "The joined cell has rearranged, moving an atom of B in BAs by 1.2 Å and an atom of Ni in ZrNi₃ by 1.7 Å, and another search could end elsewhere.", "The crystals have begun to react or mix, and the values include that. These atoms have lost at least half of their shortest bonds to their own crystal, and are bonded to the other: 1 As of BAs (from B to Ni) and 1 B of BAs (from As to Ni)."]}, "run_times": ["structure search with the learned potential PET-MAD and D3 (176 atoms): 748 s on 16 vCPUs (AMD EPYC).", "r²SCAN+rVV10 potentials and edges of a bulk crystal in our DFT code (2 atoms): 4 s on 16 vCPUs (AMD EPYC).", "HSE06 band edges of a bulk crystal in our DFT code (2 atoms): 8 s on 16 vCPUs (Intel Xeon).", "r²SCAN+rVV10 relaxation of a slab in our DFT code, 7 runs (64 to 176 atoms): 91 to 1,177 s each on 16 vCPUs (AMD EPYC, Intel Xeon).", "r²SCAN+rVV10 single point of a slab in our DFT code, 5 runs (64 to 176 atoms): 99 to 874 s each on 16 vCPUs (AMD EPYC).", "r²SCAN+rVV10 single point of a slab in our DFT code, 2 runs (176 atoms): 536 to 592 s each on 60 vCPUs (Intel Xeon)."]}